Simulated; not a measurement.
{"material": "P-3m1 Ni₂In₃(0001) on P-42₁m BaSe₃(100)", "family": "metals on semiconductors and insulators", "design": {"substrate": "BaSe3", "film": "Ni2In3", "fit": 1}, "method": "One abrupt interface between two stoichiometric slabs in vacuum, at 0 K, with the film strained to the substrate. Indices are on the axes of each space group's standard setting. Each crystal was relaxed beforehand in r²SCAN+rVV10 in VASP. The learned potential PET-MAD ranked its faces and endings, and with D3 chose the arrangement, and but for magnetic metals and some other magnets set the film's thinning and inner displacements and each slab's far face, which DFT holds as they are. r²SCAN+rVV10 in our DFT code (PAW, 480 eV, dipole correction) relaxed up to 6 Å on each side of the interface, and the same atoms of each slab alone, for up to three pairs of endings. The values are those of the pair with the highest work of separation less the cost of its two cuts, which is the potential's less what the bare slabs gain in DFT. Band edges are those of the unstrained bulk crystals in HSE06, plus any spin–orbit shift from r²SCAN in VASP, lined up by the atoms' potentials in each slab's middle, and followed to the interface along any field there.", "check_against_measurements": {"summary": "The barriers were compared with published measurements on 249 pairs, whatever face was measured and with a pair's two barriers related by its measured gap, and were 0.45 eV off for electrons and 0.53 for holes (root mean square), with the largest misses on wide gaps. Their differences between two substrates under one metal beat predicting none, though for electrons only narrowly without the gaps of over 5 eV, but those between two metals on one substrate didn't: they were 0.44 eV off against 0.38, though 70% of those measured at 0.2 eV or more had the right sign. The works were compared with those of 62 pairs, mostly from liquid drops on ceramics or glass and then raised by 28% (the median by which the solid metals' calculated surface energies exceed their liquids' measured surface tensions), and were 0.76 J/m² too high on average, most of all on nitrides, SiC and diamond, and their differences were worse than predicting none (1.04 against 0.54 J/m²). The dipole is unchecked. Where two metals' barriers were calculated to differ by 0.65 eV or more, the measured difference was typically a third of that, so a ranking of metals is the calculation's, and may not hold in real contacts. The 25 electron barriers that were calculated at 0.6 eV or less, with 1.5 eV or more for holes, were 0.5 eV too low on average. About a fifth of the library was added after this comparison: most of its magnets, ordered alloys and semimetals, every crystal of over 24 atoms, and those with Pr, Nd or a noble gas. Eleven electron barriers with those metals, seven of them Cr's, were then 0.77 eV off, or 0.43 without Cr on BN, which was 2.2 eV too low. Three more were stopped unfinished.", "properties": {"electron barrier": {"bar": "missed, with an error in a change of substrate of 0.63 eV, against a bar of 0.40 and 1.31 for predicting no change", "least_change_taken_as_resolved": "0.65 eV"}, "hole barrier": {"bar": "missed, with an error in a change of substrate of 0.80 eV, against a bar of 0.40 and 1.71 for predicting no change", "least_change_taken_as_resolved": "0.8 eV"}}, "failed": {"a barrier's change between two metals on one substrate": "an error of 0.44 eV, against a bar of 0.40 and 0.38 for predicting no change", "work of separation": "an error in a change of 1.04 J/m², against a bar of 0.45 and 0.54 for predicting no change"}}, "known_limit": "Against measurements of liquid metals on crystals with a gap, this method's works of separation did worse than predicting no change. They are those of ideal, clean faces, and can be many times the measured ones, above all on diamond, SiC and nitrides.", "warnings": ["Nothing tests how far the two crystals would react in time, or whether this interface could be grown. Other faces, endings or oxygen contents can give very different values."], "caution": "Some of these results are doubtful; see the notes after them.", "substrate": {"formula": "BaSe3", "space_group": "P-42_1m", "lattice_lengths_A": [7.308, 7.308, 4.229], "face": "(100)", "cells_in_the_ending": 1, "outer_planes_before_relaxing": "Se, BaSe at 1.4 Å, Se at 2.8 Å", "on_the_relaxed_bare_face": "each element's outermost atom lies at a depth of 0.0 Å for Se and 1.7 Å for Ba", "hse06_gap_eV": 1.86, "r2scan_rvv10_gap_without_spin_orbit_coupling_eV": 1.33, "spin_orbit_coupling_included": true, "bare_ionisation_energy_eV": 5.93, "bare_electron_affinity_eV": 4.07}, "film": {"formula": "Ni2In3", "space_group": "P-3m1", "lattice_lengths_A": [4.377, 4.377, 5.264], "face": "(0001)", "cells_in_the_ending": 1, "outer_planes_before_relaxing": "In, Ni at 1.1 Å, In at 1.9 Å, Ni at 2.6 Å", "on_the_relaxed_bare_face": "each element's outermost atom lies at a depth of 0.0 Å for In and 1.1 Å for Ni", "note": "The lattice lengths are the unstrained crystal's, and the bare levels the strained film's.", "bare_work_function_eV": 4.21}, "fit": "2 cells of Ni₂In₃(0001) on 1 of BaSe₃(100), with [11-20] along [001], in 30.9 Å² and 58 atoms; the film is strained by −3.4% and −3.6% in the plane and +2.9% along its normal", "values": {"electron_barrier_eV": 1.56, "hole_barrier_eV": 0.29, "work_of_separation_J_per_m2": 1.81, "shortest_distance_across_A": 2.46, "interface_dipole_eV": -1.43}, "standard_errors": {"electron_barrier_eV": 0.2, "hole_barrier_eV": 0.2, "interface_dipole_eV": 0.2}, "definitions": {"electron_barrier_eV": "The substrate's conduction edge less the Fermi level.", "hole_barrier_eV": "The Fermi level less the substrate's valence edge.", "work_of_separation_J_per_m2": "The energy to part the interface into two relaxed slabs, with the film still strained.", "shortest_distance_across_A": "The shortest distance between an atom of the substrate and one of the film.", "interface_dipole_eV": "How far joining raises the film's levels against the substrate's, from where a common vacuum level puts them.", "standard_errors": "Rough allowances for tied endings, a field in a slab, charge in r²SCAN's bands or a semimetal's gap on the k-mesh. They aren't statistical, and leave out the method's own error."}, "search": ["the learned potential PET-MAD, with D3's dispersion, relaxed 32 placings, and has a work of separation of 1.97 J/m² for this one", "BaSe₃ ends, before relaxing and in one cell of its face, in Se, BaSe at 1.4 Å, Se at 2.8 Å", "Ni₂In₃ ends, before relaxing and in one cell of its face, in In, Ni at 1.1 Å, In at 1.9 Å, Ni at 2.6 Å"], "other_endings": [], "bonding": "shortest distance across 2.46 Å (Ni–Se, the film's atom first); contacts within 1.17 times their covalent radii and 0.7 Å of both atoms' shortest: Ni–Se 6.5 per nm² at 2.46–2.52 Å, In–Se 19.4 per nm² at 2.74–2.83 Å", "structure": {"cell_A": [[4.229, 0.0, 0.0], [0.0, 7.308, 0.0], [0.0, 0.0, 56.0]], "symbols": "Se Ba Se Se Se Ba Se Se Se Ba Se Se Se Ba Se Se Se Ba Se Se Se Ba Se Se Se Ba Se Se In Ni In Ni In In Ni In Ni In In Ni In Ni In In Ni In Ni In In Ni In Ni In In Ni In Ni In", "substrate_atoms": 28, "positions_from_the_learned_potential_A": [[2.11, 2.01, 7.35], [0.02, 0.09, 9.05], [0.78, 3.45, 8.64], [2.08, 4.96, 10.04], [2.17, 1.46, 11.13], [0.02, 3.71, 12.44], [3.5, 0.04, 12.52], [2.17, 5.91, 13.87], [2.06, 2.26, 14.73], [0.0, 0.0, 16.12], [0.72, 3.65, 16.12], [2.06, 5.05, 17.52], [2.17, 1.4, 18.38], [0.0, 3.65, 19.78], [3.5, 0.0, 19.78], [2.17, 5.91, 21.17], [2.06, 2.26, 22.03], [0.0, 0.0, 23.43], [0.72, 3.65, 23.43], [2.06, 5.05, 24.83], [2.17, 1.4, 25.69], [0.01, 3.57, 27.21], [3.45, 7.21, 27.0], [2.24, 5.81, 28.55], [2.08, 2.7, 29.55], [4.22, 0.53, 30.21], [0.04, 2.88, 32.75], [2.14, 6.54, 32.72], [0.03, 2.89, 48.65], [2.14, 1.67, 47.56], [0.03, 0.46, 46.77], [0.03, 2.9, 45.88], [2.14, 1.68, 44.83], [0.03, 2.89, 43.24], [2.14, 1.67, 42.11], [0.03, 0.46, 41.33], [0.03, 2.9, 40.54], [2.14, 1.68, 39.42], [0.03, 2.89, 37.87], [2.14, 1.67, 36.72], [0.03, 0.45, 36.04], [0.02, 2.89, 35.22], [2.14, 1.71, 34.04], [2.14, 6.55, 48.65], [0.03, 5.33, 47.56], [2.14, 4.11, 46.77], [2.14, 6.55, 45.88], [0.03, 5.33, 44.83], [2.14, 6.55, 43.24], [0.03, 5.33, 42.11], [2.14, 4.11, 41.33], [2.14, 6.55, 40.54], [0.03, 5.33, 39.42], [2.14, 6.55, 37.87], [0.03, 5.33, 36.72], [2.14, 4.11, 36.05], [2.14, 6.56, 35.17], [0.03, 5.3, 34.05]], "relaxed_positions_A": [[2.11, 2.01, 7.35], [0.02, 0.09, 9.05], [0.78, 3.45, 8.64], [2.08, 4.96, 10.04], [2.17, 1.46, 11.13], [0.02, 3.71, 12.44], [3.5, 0.04, 12.52], [2.17, 5.91, 13.87], [2.06, 2.26, 14.73], [0.0, 0.0, 16.12], [0.72, 3.65, 16.12], [2.06, 5.05, 17.52], [2.17, 1.4, 18.38], [0.0, 3.65, 19.78], [3.5, 0.0, 19.78], [2.17, 5.91, 21.17], [2.06, 2.26, 22.03], [0.0, 0.0, 23.43], [0.72, 3.65, 23.43], [2.06, 5.05, 24.83], [2.17, 1.4, 25.69], [0.01, 3.57, 27.17], [3.48, 7.24, 27.0], [2.25, 5.82, 28.51], [2.09, 2.69, 29.61], [4.24, 0.47, 30.17], [0.04, 2.89, 32.67], [2.14, 6.54, 32.69], [0.02, 2.91, 48.68], [2.14, 1.69, 47.58], [0.03, 0.48, 46.8], [0.03, 2.91, 45.91], [2.14, 1.7, 44.86], [0.03, 2.91, 43.26], [2.14, 1.69, 42.14], [0.03, 0.48, 41.35], [0.03, 2.91, 40.57], [2.14, 1.7, 39.45], [0.03, 2.9, 37.86], [2.14, 1.69, 36.72], [0.03, 0.48, 36.03], [0.02, 2.92, 35.19], [2.14, 1.74, 34.0], [2.14, 6.56, 48.68], [0.03, 5.34, 47.58], [2.14, 4.13, 46.8], [2.14, 6.57, 45.91], [0.03, 5.35, 44.86], [2.14, 6.56, 43.26], [0.03, 5.35, 42.14], [2.14, 4.13, 41.35], [2.14, 6.57, 40.57], [0.03, 5.35, 39.45], [2.14, 6.57, 37.85], [0.02, 5.35, 36.72], [2.14, 4.13, 36.06], [2.14, 6.59, 35.14], [0.03, 5.32, 34.05]], "largest_force_eV_per_A": 0.017}, "notes_on_the_results": {"warnings": ["The Fermi level has reached r²SCAN's own valence band, whose carriers hold it back, so the barriers are less sure. The edges are read just behind the relaxed atoms.", "The joined cell has rearranged, moving an atom of Se in BaSe₃ by 2.2 Å, and another search could end elsewhere.", "The crystals have begun to react or mix, and the values include that. These atoms have lost at least half of their shortest bonds to their own crystal, and are bonded to the other: 2 Se of BaSe₃ (from Se to Ni)."]}, "run_times": ["structure search with the learned potential PET-MAD and D3 (58 atoms): 96 s on 16 vCPUs (AMD EPYC).", "r²SCAN+rVV10 potentials and edges of a bulk crystal in our DFT code (8 atoms): 6 s on 16 vCPUs (AMD EPYC).", "HSE06 band edges of a bulk crystal in our DFT code (8 atoms): 23 s on 16 vCPUs (AMD EPYC).", "r²SCAN+rVV10 relaxation of a slab in our DFT code, 3 runs (28 to 58 atoms): 30 to 139 s each on 16 vCPUs (AMD EPYC, Intel Xeon).", "r²SCAN+rVV10 single point of a slab in our DFT code, 3 runs (28 to 58 atoms): 54 to 211 s each on 16 vCPUs (Intel Xeon)."]}